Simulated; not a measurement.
{"formula": "K4Si(P2S6)2", "space_group": "C2/c", "property": "Bader charges", "method": {"name": "r²SCAN+rVV10, with Bader's analysis of the density", "program": "our DFT code", "known_error": "In our tests on over 100 crystals, our DFT code's and VASP's mean charges of an element differed by 0.01 e in the median, and by about 0.3 e at most, in perchlorates, where our DFT code's match a calculation with all the electrons."}, "notes": ["Sites are numbered by element in the order of the structure's list, and are given only where an element's atoms differ by 0.05 e or more.", "A Bader charge is not an oxidation state: in a salt it's usually smaller, and in an alloy it also counts how the atoms share the space.", "Our own script averages the atoms' charges, and gives any maximum of the density on a bond between two like atoms of a non-metal or metalloid to those atoms.", "The remaining notes are on the crystal's structure and ground state.", "The gap in r²SCAN+rVV10 is typically 20 to 30% too narrow, by our tests."], "values": {"mean_charges_e": {"K": 0.85, "Si": 2.65, "P": 1.47, "S": -0.99}, "charges_of_unlike_sites_e": {"S1": -0.99, "S2": -1.02, "S3": -0.96, "S4": -1.06, "S5": -0.98, "S6": -0.95}, "mean_basin_volumes_Å3": {"K": 21.9, "Si": 5.8, "P": 10.9, "S": 32.7}}, "structure": {"cell": {"a": 12.058, "b": 7.725, "c": 23.113, "beta": 100.18}, "sites": [["K", "8f", 0.1004, 0.0853, 0.1866], ["K", "8f", 0.1842, 0.4782, 0.5446], ["Si", "4e", 0, 0.537, 0.25], ["P", "8f", 0.0958, 0.2838, 0.874], ["P", "8f", 0.148, 0.437, 0.3837], ["S", "8f", 0.0405, 0.2985, 0.4194], ["S", "8f", 0.0655, 0.3289, 0.6827], ["S", "8f", 0.0752, 0.2051, 0.9519], ["S", "8f", 0.1392, 0.379, 0.2901], ["S", "8f", 0.1919, 0.1457, 0.8296], ["S", "8f", 0.1923, 0.07, 0.5783]], "relaxed_in": "r²SCAN+rVV10", "starting_structure": "a guess, made by putting other elements into another crystal's structure, and relaxing or resizing it with learned potentials"}, "ground_state": {"method": "r²SCAN+rVV10", "program": "our DFT code", "energy_above_hull_meV_per_atom": 0, "magnetic_order": "none"}, "run_times": {"this_property": ["Our DFT code, r²SCAN+rVV10 single point with Bader charges (42 atoms, 36 k-points): 57 s on 16 vCPUs (Intel Xeon)."]}}